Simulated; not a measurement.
{"material": "Fm-3m Mg₂Ge(111) on Cm InGa₃N₄(010) [wurtzite (11-20)]", "family": "junctions of semiconductors and insulators", "design": {"substrate": "InGa3N4", "film": "Mg2Ge", "fit": 1}, "method": "One abrupt interface between two stoichiometric slabs in vacuum, at 0 K, with the film strained to the substrate. Indices are on the axes of each space group's standard setting. Each crystal was relaxed beforehand in r²SCAN+rVV10 in VASP. The learned potential PET-MAD ranked its faces and endings, and with D3 chose the arrangement, and but for magnetic metals and some other magnets set the film's thinning and inner displacements and each slab's far face, which DFT holds as they are. r²SCAN+rVV10 in our DFT code (PAW, 480 eV, dipole correction) relaxed up to 6 Å on each side of the interface, and the same atoms of each slab alone, for up to three pairs of endings. The values are those of the pair with the highest work of separation less the cost of its two cuts, which is the potential's less what the bare slabs gain in DFT. Band edges are those of the unstrained bulk crystals in HSE06, plus any spin–orbit shift from r²SCAN in VASP, lined up by the atoms' potentials in each slab's middle, and followed to the interface along any field there.", "check_against_measurements": {"summary": "The valence offsets were compared with published measurements on 103 pairs, whatever face was measured, and the conduction offsets on 40, many of them derived from measured gaps. They were 0.91 and 0.93 eV off (root mean square). Half of the valence offsets were within 0.38 eV, but 19 missed by over 1 eV, and the worst by 3.9 eV. Sorted afterwards, those with a face that is said to be made neutral by a partly filled plane, or with a warning of a field, did no better than predicting no change, and those with a gap of over 6 eV were about 1.2 eV off. The work and the dipole are unchecked. About a fifth of the library was added after this comparison: most of its magnets, ordered alloys and semimetals, every crystal of over 24 atoms, and those with Pr, Nd or a noble gas.", "properties": {"valence offset": {"bar": "missed, with a mean error in a change of 0.92 eV, against a bar of 0.35 and 1.76 for predicting no change", "least_change_taken_as_resolved": "0.95 eV"}, "conduction offset": {"bar": "missed, with a mean error in a change of 0.70 eV, against a bar of 0.35 and 1.42 for predicting no change", "least_change_taken_as_resolved": "0.95 eV"}}}, "known_limit": "Our DFT code often warns that a k-mesh, which is shifted off Γ, lacks the crystal's symmetry. For 107 bulk crystals with that warning, the HSE06 gaps were within 0.1 eV of VASP's. Its effect on the slabs is untested.", "warnings": ["InGa₃N₄ is a small ordered cell, which stands for a crystal whose mixed atoms are usually disordered. Its gap and band edges may differ from a random one's by a few tenths of an eV.", "Nothing tests how far the two crystals would react in time, or whether this interface could be grown. Other faces, endings or oxygen contents can give very different values."], "substrate": {"formula": "InGa3N4", "space_group": "Cm", "lattice_lengths_A": [12.058, 3.263, 5.677], "face": "(010)", "cells_in_the_ending": 1, "outer_planes_before_relaxing": "InGa₃N₄, InGa₃N₄ at 1.6 Å", "on_the_relaxed_bare_face": "each element's outermost atom lies at a depth of 0.0 Å for N, 0.1 Å for In and 0.4 Å for Ga", "hse06_gap_eV": 2.19, "r2scan_rvv10_gap_without_spin_orbit_coupling_eV": 1.36, "spin_orbit_coupling_included": true, "bare_ionisation_energy_eV": 6.17, "bare_electron_affinity_eV": 3.99}, "film": {"formula": "Mg2Ge", "space_group": "Fm-3m", "lattice_lengths_A": [6.343, 6.343, 6.343], "face": "(111)", "cells_in_the_ending": 1, "outer_planes_before_relaxing": "Mg, Ge at 0.9 Å, Mg at 1.8 Å", "on_the_relaxed_bare_face": "each element's outermost atom lies at a depth of 0.0 Å for Mg and 0.7 Å for Ge", "note": "The lattice lengths are the unstrained crystal's, and the bare levels the strained film's.", "hse06_gap_eV": 0.42, "r2scan_rvv10_gap_without_spin_orbit_coupling_eV": 0.39, "spin_orbit_coupling_included": true, "bare_ionisation_energy_eV": 3.27, "bare_electron_affinity_eV": 2.85}, "fit": "7 cells of Mg₂Ge(111) on 2 of InGa₃N₄(010), with [12-3] along [001], in 121.1 Å² and 371 atoms; the film is strained by +3.8% and −4.3% in the plane and +0.5% along its normal", "values": {"valence_offset_eV": 1.79, "conduction_offset_eV": 0.02, "work_of_separation_J_per_m2": 1.67, "shortest_distance_across_A": 2.02, "interface_dipole_eV": -1.12, "alignment": "between types I and II, as the two conduction edges are nearly level"}, "standard_errors": {}, "definitions": {"valence_offset_eV": "The film's valence edge less the substrate's.", "conduction_offset_eV": "The film's conduction edge less the substrate's.", "work_of_separation_J_per_m2": "The energy to part the interface into two relaxed slabs, with the film still strained.", "shortest_distance_across_A": "The shortest distance between an atom of the substrate and one of the film.", "interface_dipole_eV": "How far joining raises the film's levels against the substrate's, from where a common vacuum level puts them."}, "search": ["the learned potential PET-MAD, with D3's dispersion, relaxed 32 placings, and has a work of separation of 1.69 J/m² for this one", "InGa₃N₄ ends, before relaxing and in one cell of its face, in InGa₃N₄, InGa₃N₄ at 1.6 Å", "Mg₂Ge ends, before relaxing and in one cell of its face, in Mg, Ge at 0.9 Å, Mg at 1.8 Å", "InGa₃N₄'s indices are on its ordered cell's axes, and its (010) is the (11-20) face of its parent wurtzite"], "other_endings": [], "bonding": "shortest distance across 2.02 Å (Mg–N, the film's atom first); contacts within 1.17 times their covalent radii and 0.7 Å of both atoms' shortest: Mg–N 5.8 per nm² at 2.02–2.12 Å, Mg–Ga 1.7 per nm² at 2.69–2.79 Å, Ge–In 1.7 per nm² at 2.77–2.86 Å, Ge–Ga 0.8 per nm² at 2.81 Å", "structure": {"cell_A": [[-11.353, 0.0, 0.0], [5.625, -10.665, 0.0], [0.0, 0.0, 60.48]], "symbols": "In Ga Ga Ga N N N N In Ga Ga Ga N N N N In Ga Ga Ga N N N N In Ga Ga Ga N N N N In Ga Ga Ga N N N N In Ga Ga Ga N N N N In Ga Ga Ga N N N N In Ga Ga Ga N N N N In Ga Ga Ga N N N N In Ga Ga Ga N N N N In Ga Ga Ga N N N N In Ga Ga Ga N N N N In Ga Ga Ga N N N N In Ga Ga Ga N N N N In Ga Ga Ga N N N N In Ga Ga Ga N N N N In Ga Ga Ga N N N N In Ga Ga Ga N N N N In Ga Ga Ga N N N N In Ga Ga Ga N N N N In Ga Ga Ga N N N N In Ga Ga Ga N N N N In Ga Ga Ga N N N N In Ga Ga Ga N N N N In Ga Ga Ga N N N N In Ga Ga Ga N N N N In Ga Ga Ga N N N N In Ga Ga Ga N N N N Mg Ge Mg Mg Ge Mg Mg Ge Mg Mg Ge Mg Mg Ge Mg Mg Ge Mg Mg Ge Mg Mg Ge Mg Mg Ge Mg Mg Ge Mg Mg Ge Mg Mg Ge Mg Mg Ge Mg Mg Ge Mg Mg Ge Mg Mg Ge Mg Mg Ge Mg Mg Ge Mg Mg Ge Mg Mg Ge Mg Mg Ge Mg Mg Ge Mg Mg Ge Mg Mg Ge Mg Mg Ge Mg Mg Ge Mg Mg Ge Mg Mg Ge Mg Mg Ge Mg Mg Ge Mg Mg Ge Mg Mg Ge Mg Mg Ge Mg Mg Ge Mg Mg Ge Mg Mg Ge Mg Mg Ge Mg Mg Ge Mg Mg Ge Mg Mg Ge Mg Mg Ge Mg Mg Ge Mg Mg Ge Mg Mg Ge Mg Mg Ge Mg Mg Ge Mg Mg Ge Mg Mg Ge Mg Mg Ge Mg", "substrate_atoms": 224, "positions_from_the_learned_potential_A": [[2.71, -5.4, 6.91], [1.13, -8.11, 7.21], [-3.09, -0.08, 7.18], [1.11, -2.79, 7.26], [2.84, -7.44, 6.97], [0.94, -9.89, 6.76], [-8.61, -1.92, 7.1], [0.82, -4.57, 6.91], [-0.1, -10.65, 8.43], [-7.58, -2.63, 8.57], [-5.71, -5.3, 8.5], [3.77, -8.01, 8.55], [-0.04, -2.1, 8.63], [-7.48, -4.56, 8.46], [-5.71, -7.32, 8.56], [3.6, -9.96, 8.57], [-8.52, -5.32, 10.16], [0.92, -7.96, 10.23], [2.74, -10.65, 10.21], [0.93, -2.71, 10.24], [2.82, -7.45, 10.2], [0.97, -9.9, 10.14], [-8.55, -2.0, 10.22], [0.81, -4.67, 10.18], [-0.05, -10.66, 11.82], [-7.59, -2.62, 11.82], [-5.73, -5.31, 11.82], [3.73, -8.04, 11.82], [-0.01, -2.12, 11.82], [-7.49, -4.55, 11.82], [-5.74, -7.32, 11.82], [3.62, -10.0, 11.82], [-8.54, -5.33, 13.45], [0.9, -7.96, 13.45], [2.76, -10.64, 13.45], [0.92, -2.71, 13.45], [2.8, -7.46, 13.45], [1.0, -9.88, 13.45], [-8.55, -1.99, 13.45], [0.81, -4.66, 13.45], [-0.05, -10.66, 15.08], [-7.59, -2.62, 15.08], [-5.73, -5.31, 15.08], [3.73, -8.04, 15.08], [-0.01, -2.12, 15.08], [-7.49, -4.55, 15.08], [-5.74, -7.32, 15.08], [3.62, -10.0, 15.08], [-8.54, -5.33, 16.71], [0.9, -7.96, 16.71], [2.76, -10.64, 16.71], [0.92, -2.71, 16.71], [2.8, -7.46, 16.71], [1.0, -9.88, 16.71], [-8.55, -1.99, 16.71], [0.81, -4.66, 16.71], [-0.05, -10.66, 18.35], [-7.59, -2.62, 18.35], [-5.73, -5.31, 18.35], [3.73, -8.04, 18.35], [-0.01, -2.12, 18.35], [-7.49, -4.55, 18.35], [-5.74, -7.32, 18.35], [3.62, -10.0, 18.35], [-8.54, -5.33, 19.98], [0.9, -7.96, 19.98], [2.76, -10.64, 19.98], [0.92, -2.71, 19.98], [2.8, -7.46, 19.98], [1.0, -9.88, 19.98], [-8.55, -1.99, 19.98], [0.81, -4.66, 19.98], [-0.05, -10.66, 21.61], [-7.59, -2.62, 21.61], [-5.73, -5.31, 21.61], [3.73, -8.04, 21.61], [-0.01, -2.12, 21.61], [-7.49, -4.55, 21.61], [-5.74, -7.32, 21.61], [3.62, -10.0, 21.61], [-8.54, -5.33, 23.24], [0.9, -7.96, 23.24], [2.76, -10.64, 23.24], [0.92, -2.71, 23.24], [2.8, -7.46, 23.24], [1.0, -9.88, 23.24], [-8.55, -1.99, 23.24], [0.81, -4.66, 23.24], [-0.04, -10.66, 24.91], [-7.56, -2.62, 24.82], [-5.75, -5.3, 24.86], [3.75, -8.05, 24.8], [-0.01, -2.1, 24.83], [-7.52, -4.56, 24.91], [-5.74, -7.31, 24.87], [3.62, -10.01, 24.88], [-8.51, -5.34, 26.62], [0.91, -8.04, 26.4], [-2.83, -0.06, 26.52], [0.97, -2.67, 26.39], [2.76, -7.46, 26.4], [1.02, -9.95, 26.6], [-8.56, -1.91, 26.4], [0.84, -4.65, 26.44], [-0.0, -10.59, 28.36], [-7.52, -2.59, 27.86], [-5.88, -5.16, 28.08], [3.83, -8.21, 27.76], [0.19, -2.14, 28.04], [-7.63, -4.41, 28.26], [-5.98, -7.14, 28.02], [3.72, -10.05, 28.07], [-2.96, -5.4, 6.91], [-4.55, -8.11, 7.21], [-8.77, -0.08, 7.18], [-4.57, -2.79, 7.26], [-2.83, -7.44, 6.97], [-4.73, -9.89, 6.76], [-2.93, -1.92, 7.1], [-4.86, -4.57, 6.91], [5.58, -10.65, 8.43], [-1.9, -2.63, 8.57], [-0.03, -5.3, 8.5], [-1.91, -8.01, 8.55], [-5.72, -2.1, 8.63], [-1.8, -4.56, 8.46], [-0.03, -7.32, 8.56], [-2.08, -9.96, 8.57], [-2.85, -5.32, 10.16], [-4.76, -7.96, 10.23], [-2.94, -10.65, 10.21], [-4.75, -2.71, 10.24], [-2.86, -7.45, 10.2], [-4.71, -9.9, 10.14], [-2.88, -2.0, 10.22], [-4.87, -4.67, 10.18], [-5.73, -10.66, 11.82], [-1.91, -2.62, 11.82], [-0.05, -5.31, 11.82], [-1.95, -8.04, 11.82], [-5.68, -2.12, 11.82], [-1.81, -4.55, 11.82], [-0.07, -7.32, 11.82], [-2.06, -10.0, 11.82], [-2.86, -5.33, 13.45], [-4.78, -7.96, 13.45], [-2.92, -10.64, 13.45], [-4.76, -2.71, 13.45], [-2.87, -7.46, 13.45], [-4.68, -9.88, 13.45], [-2.88, -1.99, 13.45], [-4.87, -4.66, 13.45], [-5.73, -10.66, 15.08], [-1.91, -2.62, 15.08], [-0.05, -5.31, 15.08], [-1.95, -8.04, 15.08], [-5.68, -2.12, 15.08], [-1.81, -4.55, 15.08], [-0.07, -7.32, 15.08], [-2.06, -10.0, 15.08], [-2.86, -5.33, 16.71], [-4.78, -7.96, 16.71], [-2.92, -10.64, 16.71], [-4.76, -2.71, 16.71], [-2.87, -7.46, 16.71], [-4.68, -9.88, 16.71], [-2.88, -1.99, 16.71], [-4.87, -4.66, 16.71], [-5.73, -10.66, 18.35], [-1.91, -2.62, 18.35], [-0.05, -5.31, 18.35], [-1.95, -8.04, 18.35], [-5.68, -2.12, 18.35], [-1.81, -4.55, 18.35], [-0.07, -7.32, 18.35], [-2.06, -10.0, 18.35], [-2.86, -5.33, 19.98], [-4.78, -7.96, 19.98], [-2.92, -10.64, 19.98], [-4.76, -2.71, 19.98], [-2.87, -7.46, 19.98], [-4.68, -9.88, 19.98], [-2.88, -1.99, 19.98], [-4.87, -4.66, 19.98], [-5.73, -10.66, 21.61], [-1.91, -2.62, 21.61], [-0.05, -5.31, 21.61], [-1.95, -8.04, 21.61], [-5.68, -2.12, 21.61], [-1.81, -4.55, 21.61], [-0.07, -7.32, 21.61], [-2.06, -10.0, 21.61], [-2.86, -5.33, 23.24], [-4.78, -7.96, 23.24], [-2.92, -10.64, 23.24], [-4.76, -2.71, 23.24], [-2.87, -7.46, 23.24], [-4.68, -9.88, 23.24], [-2.88, -1.99, 23.24], [-4.87, -4.66, 23.24], [-5.7, -10.63, 24.93], [-1.9, -2.63, 24.85], [-0.06, -5.33, 24.82], [-1.97, -8.03, 24.85], [-5.66, -2.12, 24.87], [-1.82, -4.56, 24.91], [-0.08, -7.33, 24.84], [-2.05, -9.97, 24.86], [-2.93, -5.28, 26.54], [-4.81, -7.89, 26.56], [-2.88, -10.57, 26.5], [-4.73, -2.64, 26.52], [-2.92, -7.4, 26.51], [-4.68, -9.83, 26.62], [-2.81, -2.05, 26.59], [-4.9, -4.6, 26.52], [-5.56, -10.66, 28.35], [-1.63, -2.76, 28.1], [-0.16, -5.49, 27.8], [-1.87, -8.01, 28.03], [-5.73, -2.02, 28.03], [-1.78, -4.66, 28.21], [-0.05, -7.36, 27.94], [-2.04, -9.9, 28.1], [-4.28, -7.22, 53.72], [-5.89, -9.26, 53.01], [-3.46, -9.77, 51.99], [-5.94, -9.23, 50.21], [-3.5, -9.75, 49.26], [-4.28, -7.22, 48.34], [-3.52, -9.74, 46.52], [-4.29, -7.21, 45.59], [-5.91, -9.25, 44.66], [-4.31, -7.2, 42.84], [-5.93, -9.24, 41.91], [-3.48, -9.76, 40.98], [-5.95, -9.23, 39.16], [-3.5, -9.75, 38.23], [-4.28, -7.22, 37.3], [-3.52, -9.74, 35.48], [-4.3, -7.22, 34.56], [-5.88, -9.31, 33.64], [-4.24, -7.24, 31.82], [-5.79, -9.34, 30.91], [-3.14, -9.85, 29.84], [-1.05, -10.27, 53.72], [-8.29, -1.64, 53.01], [-5.86, -2.15, 51.99], [-8.34, -1.62, 50.21], [-5.89, -2.13, 49.26], [-1.05, -10.26, 48.34], [-5.91, -2.12, 46.52], [-1.07, -10.26, 45.59], [-8.3, -1.63, 44.66], [-1.09, -10.25, 42.84], [-8.32, -1.62, 41.91], [-5.87, -2.14, 40.98], [-8.34, -1.62, 39.16], [-5.89, -2.13, 38.23], [-1.05, -10.26, 37.3], [-5.91, -2.12, 35.48], [-1.08, -10.24, 34.59], [-8.28, -1.69, 33.59], [-1.15, -10.16, 31.91], [-8.24, -1.63, 30.86], [-5.73, -2.33, 30.03], [-0.22, -5.7, 53.72], [-1.83, -7.74, 53.01], [0.6, -8.24, 51.99], [-1.88, -7.71, 50.21], [0.56, -8.22, 49.26], [-0.21, -5.69, 48.34], [0.55, -8.22, 46.52], [-0.23, -5.69, 45.59], [-1.85, -7.72, 44.66], [-0.25, -5.68, 42.84], [-1.86, -7.72, 41.91], [0.59, -8.23, 40.98], [-1.88, -7.71, 39.16], [0.57, -8.22, 38.23], [-0.21, -5.69, 37.3], [0.55, -8.22, 35.48], [-0.22, -5.65, 34.54], [-1.83, -7.64, 33.62], [-0.14, -5.52, 31.74], [-1.86, -7.62, 30.86], [0.58, -7.88, 29.85], [-3.45, -2.65, 53.72], [-5.06, -4.69, 53.01], [-2.63, -5.2, 51.99], [-5.11, -4.66, 50.21], [-2.66, -5.18, 49.26], [-3.44, -2.65, 48.34], [-2.68, -5.17, 46.52], [-3.46, -2.64, 45.59], [-5.07, -4.68, 44.66], [-3.48, -2.63, 42.84], [-5.09, -4.67, 41.91], [-2.64, -5.18, 40.98], [-5.11, -4.66, 39.16], [-2.66, -5.18, 38.23], [-3.44, -2.65, 37.3], [-2.68, -5.17, 35.48], [-3.49, -2.64, 34.57], [-5.12, -4.71, 33.58], [-3.5, -2.63, 31.86], [-5.05, -4.76, 30.82], [-2.59, -5.1, 30.01], [3.01, -8.75, 53.72], [-4.23, -0.12, 53.01], [-1.8, -0.62, 51.99], [-4.28, -0.09, 50.21], [-1.83, -0.61, 49.26], [3.02, -8.74, 48.34], [-1.85, -0.6, 46.52], [3.0, -8.73, 45.59], [-4.24, -0.11, 44.66], [2.98, -8.73, 42.84], [-4.26, -0.1, 41.91], [-1.81, -0.61, 40.98], [-4.28, -0.09, 39.16], [-1.83, -0.61, 38.23], [3.02, -8.74, 37.3], [-1.85, -0.6, 35.48], [3.02, -8.76, 34.55], [-4.28, -0.08, 33.66], [2.9, -8.65, 31.8], [1.19, -10.66, 30.91], [-2.14, -0.29, 29.94], [-7.51, -4.18, 53.72], [2.23, -6.22, 53.01], [-6.69, -6.72, 51.99], [2.18, -6.19, 50.21], [-6.73, -6.7, 49.26], [-7.5, -4.17, 48.34], [-6.74, -6.69, 46.52], [-7.52, -4.16, 45.59], [2.22, -6.2, 44.66], [-7.54, -4.15, 42.84], [2.2, -6.19, 41.91], [-6.71, -6.71, 40.98], [2.18, -6.19, 39.16], [-6.72, -6.7, 38.23], [-7.5, -4.17, 37.3], [-6.74, -6.69, 35.48], [-7.52, -4.18, 34.55], [2.23, -6.2, 33.56], [-7.61, -4.16, 31.62], [2.28, -6.21, 30.83], [-6.56, -6.9, 30.05], [-10.74, -1.13, 53.72], [-1.0, -3.17, 53.01], [1.43, -3.67, 51.99], [-1.05, -3.14, 50.21], [1.4, -3.65, 49.26], [-10.73, -1.12, 48.34], [1.38, -3.65, 46.52], [-10.75, -1.11, 45.59], [-1.01, -3.15, 44.66], [0.58, -1.11, 42.84], [-1.03, -3.15, 41.91], [1.42, -3.66, 40.98], [-1.05, -3.14, 39.16], [1.4, -3.65, 38.23], [-10.73, -1.12, 37.3], [1.38, -3.65, 35.48], [-10.72, -1.13, 34.6], [-1.04, -3.09, 33.64], [-10.73, -1.09, 31.86], [-1.11, -2.94, 30.94], [1.22, -3.06, 29.61]], "relaxed_positions_A": [[2.71, -5.4, 6.91], [1.13, -8.11, 7.21], [-3.09, -0.08, 7.18], [1.11, -2.79, 7.26], [2.84, -7.44, 6.97], [0.94, -9.89, 6.76], [-8.61, -1.92, 7.1], [0.82, -4.57, 6.91], [-0.1, -10.65, 8.43], [-7.58, -2.63, 8.57], [-5.71, -5.3, 8.5], [3.77, -8.01, 8.55], [-0.04, -2.1, 8.63], [-7.48, -4.56, 8.46], [-5.71, -7.32, 8.56], [3.6, -9.96, 8.57], [-8.52, -5.32, 10.16], [0.92, -7.96, 10.23], [2.74, -10.65, 10.21], [0.93, -2.71, 10.24], [2.82, -7.45, 10.2], [0.97, -9.9, 10.14], [-8.55, -2.0, 10.22], [0.81, -4.67, 10.18], [-0.05, -10.66, 11.82], [-7.59, -2.62, 11.82], [-5.73, -5.31, 11.82], [3.73, -8.04, 11.82], [-0.01, -2.12, 11.82], [-7.49, -4.55, 11.82], [-5.74, -7.32, 11.82], [3.62, -10.0, 11.82], [-8.54, -5.33, 13.45], [0.9, -7.96, 13.45], [2.76, -10.64, 13.45], [0.92, -2.71, 13.45], [2.8, -7.46, 13.45], [1.0, -9.88, 13.45], [-8.55, -1.99, 13.45], [0.81, -4.66, 13.45], [-0.05, -10.66, 15.08], [-7.59, -2.62, 15.08], [-5.73, -5.31, 15.08], [3.73, -8.04, 15.08], [-0.01, -2.12, 15.08], [-7.49, -4.55, 15.08], [-5.74, -7.32, 15.08], [3.62, -10.0, 15.08], [-8.54, -5.33, 16.71], [0.9, -7.96, 16.71], [2.76, -10.64, 16.71], [0.92, -2.71, 16.71], [2.8, -7.46, 16.71], [1.0, -9.88, 16.71], [-8.55, -1.99, 16.71], [0.81, -4.66, 16.71], [-0.05, -10.66, 18.35], [-7.59, -2.62, 18.35], [-5.73, -5.31, 18.35], [3.73, -8.04, 18.35], [-0.01, -2.12, 18.35], [-7.49, -4.55, 18.35], [-5.74, -7.32, 18.35], [3.62, -10.0, 18.35], [-8.54, -5.33, 19.98], [0.9, -7.96, 19.98], [2.76, -10.64, 19.98], [0.92, -2.71, 19.98], [2.8, -7.46, 19.98], [1.0, -9.88, 19.98], [-8.55, -1.99, 19.98], [0.81, -4.66, 19.98], [-0.05, -10.66, 21.61], [-7.59, -2.62, 21.61], [-5.73, -5.31, 21.61], [3.73, -8.04, 21.61], [-0.01, -2.12, 21.61], [-7.49, -4.55, 21.61], [-5.74, -7.32, 21.61], [3.62, -10.0, 21.61], [-8.54, -5.33, 23.24], [0.9, -7.96, 23.24], [2.76, -10.64, 23.24], [0.92, -2.71, 23.24], [2.8, -7.46, 23.24], [1.0, -9.88, 23.24], [-8.55, -1.99, 23.24], [0.81, -4.66, 23.24], [-0.04, -10.66, 24.92], [-7.55, -2.63, 24.82], [-5.75, -5.3, 24.87], [3.75, -8.05, 24.81], [-0.01, -2.1, 24.83], [-7.51, -4.56, 24.91], [-5.74, -7.32, 24.86], [3.63, -10.01, 24.87], [-8.5, -5.35, 26.63], [0.92, -8.03, 26.4], [-2.83, -0.05, 26.52], [0.97, -2.67, 26.39], [2.76, -7.46, 26.39], [1.02, -9.95, 26.6], [-8.55, -1.91, 26.39], [0.85, -4.65, 26.44], [0.01, -10.57, 28.38], [-7.52, -2.58, 27.86], [-5.86, -5.15, 28.1], [3.83, -8.21, 27.77], [0.2, -2.13, 28.04], [-7.61, -4.4, 28.25], [-5.96, -7.14, 28.01], [3.73, -10.05, 28.06], [-2.96, -5.4, 6.91], [-4.55, -8.11, 7.21], [-8.77, -0.08, 7.18], [-4.57, -2.79, 7.26], [-2.83, -7.44, 6.97], [-4.73, -9.89, 6.76], [-2.93, -1.92, 7.1], [-4.86, -4.57, 6.91], [5.58, -10.65, 8.43], [-1.9, -2.63, 8.57], [-0.03, -5.3, 8.5], [-1.91, -8.01, 8.55], [-5.72, -2.1, 8.63], [-1.8, -4.56, 8.46], [-0.03, -7.32, 8.56], [-2.08, -9.96, 8.57], [-2.85, -5.32, 10.16], [-4.76, -7.96, 10.23], [-2.94, -10.65, 10.21], [-4.75, -2.71, 10.24], [-2.86, -7.45, 10.2], [-4.71, -9.9, 10.14], [-2.88, -2.0, 10.22], [-4.87, -4.67, 10.18], [-5.73, -10.66, 11.82], [-1.91, -2.62, 11.82], [-0.05, -5.31, 11.82], [-1.95, -8.04, 11.82], [-5.68, -2.12, 11.82], [-1.81, -4.55, 11.82], [-0.07, -7.32, 11.82], [-2.06, -10.0, 11.82], [-2.86, -5.33, 13.45], [-4.78, -7.96, 13.45], [-2.92, -10.64, 13.45], [-4.76, -2.71, 13.45], [-2.87, -7.46, 13.45], [-4.68, -9.88, 13.45], [-2.88, -1.99, 13.45], [-4.87, -4.66, 13.45], [-5.73, -10.66, 15.08], [-1.91, -2.62, 15.08], [-0.05, -5.31, 15.08], [-1.95, -8.04, 15.08], [-5.68, -2.12, 15.08], [-1.81, -4.55, 15.08], [-0.07, -7.32, 15.08], [-2.06, -10.0, 15.08], [-2.86, -5.33, 16.71], [-4.78, -7.96, 16.71], [-2.92, -10.64, 16.71], [-4.76, -2.71, 16.71], [-2.87, -7.46, 16.71], [-4.68, -9.88, 16.71], [-2.88, -1.99, 16.71], [-4.87, -4.66, 16.71], [-5.73, -10.66, 18.35], [-1.91, -2.62, 18.35], [-0.05, -5.31, 18.35], [-1.95, -8.04, 18.35], [-5.68, -2.12, 18.35], [-1.81, -4.55, 18.35], [-0.07, -7.32, 18.35], [-2.06, -10.0, 18.35], [-2.86, -5.33, 19.98], [-4.78, -7.96, 19.98], [-2.92, -10.64, 19.98], [-4.76, -2.71, 19.98], [-2.87, -7.46, 19.98], [-4.68, -9.88, 19.98], [-2.88, -1.99, 19.98], [-4.87, -4.66, 19.98], [-5.73, -10.66, 21.61], [-1.91, -2.62, 21.61], [-0.05, -5.31, 21.61], [-1.95, -8.04, 21.61], [-5.68, -2.12, 21.61], [-1.81, -4.55, 21.61], [-0.07, -7.32, 21.61], [-2.06, -10.0, 21.61], [-2.86, -5.33, 23.24], [-4.78, -7.96, 23.24], [-2.92, -10.64, 23.24], [-4.76, -2.71, 23.24], [-2.87, -7.46, 23.24], [-4.68, -9.88, 23.24], [-2.88, -1.99, 23.24], [-4.87, -4.66, 23.24], [-5.7, -10.63, 24.94], [-1.89, -2.63, 24.86], [-0.06, -5.33, 24.83], [-1.97, -8.02, 24.86], [-5.65, -2.12, 24.86], [-1.82, -4.56, 24.9], [-0.08, -7.33, 24.83], [-2.05, -9.97, 24.85], [-2.91, -5.28, 26.56], [-4.81, -7.89, 26.56], [-2.88, -10.57, 26.5], [-4.73, -2.64, 26.52], [-2.92, -7.4, 26.5], [-4.67, -9.84, 26.62], [-2.8, -2.05, 26.57], [-4.89, -4.59, 26.52], [-5.55, -10.65, 28.37], [-1.62, -2.75, 28.1], [-0.12, -5.49, 27.84], [-1.87, -8.01, 28.04], [-5.73, -2.0, 28.02], [-1.76, -4.66, 28.22], [-0.04, -7.37, 27.93], [-2.03, -9.9, 28.09], [-4.3, -7.22, 53.72], [-5.91, -9.26, 53.01], [-3.48, -9.77, 51.99], [-5.97, -9.23, 50.21], [-3.52, -9.75, 49.25], [-4.3, -7.22, 48.34], [-3.54, -9.74, 46.52], [-4.32, -7.21, 45.59], [-5.93, -9.25, 44.66], [-4.34, -7.2, 42.84], [-5.95, -9.24, 41.91], [-3.5, -9.76, 40.98], [-5.97, -9.23, 39.16], [-3.52, -9.75, 38.23], [-4.3, -7.22, 37.3], [-3.54, -9.74, 35.48], [-4.32, -7.22, 34.55], [-5.89, -9.31, 33.64], [-4.24, -7.24, 31.79], [-5.78, -9.34, 30.9], [-3.12, -9.86, 29.84], [-1.07, -10.27, 53.72], [-8.31, -1.65, 53.01], [-5.88, -2.15, 51.99], [-8.36, -1.62, 50.21], [-5.92, -2.13, 49.25], [-1.07, -10.26, 48.34], [-5.93, -2.12, 46.52], [-1.09, -10.26, 45.59], [-8.33, -1.63, 44.66], [-1.11, -10.25, 42.84], [-8.34, -1.62, 41.91], [-5.89, -2.14, 40.98], [-8.36, -1.62, 39.16], [-5.91, -2.13, 38.23], [-1.07, -10.26, 37.3], [-5.93, -2.12, 35.48], [-1.11, -10.24, 34.58], [-8.3, -1.7, 33.59], [-1.16, -10.17, 31.89], [-8.25, -1.64, 30.84], [-5.74, -2.32, 30.02], [-0.24, -5.7, 53.72], [-1.85, -7.74, 53.01], [0.58, -8.24, 51.99], [-1.9, -7.71, 50.21], [0.54, -8.22, 49.25], [-0.24, -5.69, 48.34], [0.52, -8.22, 46.52], [-0.25, -5.69, 45.59], [-1.87, -7.72, 44.66], [-0.27, -5.68, 42.84], [-1.89, -7.72, 41.91], [0.56, -8.23, 40.98], [-1.91, -7.71, 39.16], [0.54, -8.23, 38.23], [-0.24, -5.69, 37.3], [0.52, -8.22, 35.48], [-0.25, -5.65, 34.51], [-1.85, -7.65, 33.61], [-0.16, -5.53, 31.71], [-1.86, -7.62, 30.82], [0.57, -7.89, 29.84], [-3.47, -2.65, 53.72], [-5.08, -4.69, 53.01], [-2.65, -5.2, 51.99], [-5.13, -4.66, 50.21], [-2.69, -5.18, 49.25], [-3.46, -2.65, 48.34], [-2.7, -5.17, 46.52], [-3.48, -2.64, 45.59], [-5.1, -4.68, 44.66], [-3.5, -2.63, 42.84], [-5.11, -4.67, 41.91], [-2.67, -5.19, 40.98], [-5.13, -4.66, 39.16], [-2.68, -5.18, 38.23], [-3.46, -2.65, 37.3], [-2.7, -5.17, 35.48], [-3.52, -2.63, 34.55], [-5.12, -4.72, 33.58], [-3.51, -2.62, 31.84], [-5.05, -4.76, 30.79], [-2.58, -5.08, 30.01], [2.99, -8.75, 53.72], [-4.25, -0.12, 53.01], [-1.82, -0.62, 51.99], [-4.3, -0.09, 50.21], [-1.85, -0.61, 49.25], [2.99, -8.74, 48.34], [-1.87, -0.6, 46.52], [2.98, -8.73, 45.59], [-4.26, -0.11, 44.66], [2.96, -8.73, 42.84], [-4.28, -0.1, 41.91], [-1.83, -0.61, 40.98], [-4.3, -0.09, 39.16], [-1.85, -0.61, 38.23], [2.99, -8.74, 37.3], [-1.87, -0.6, 35.48], [3.0, -8.75, 34.52], [-4.31, -0.07, 33.66], [2.89, -8.65, 31.77], [1.18, -10.64, 30.89], [-2.14, -0.29, 29.92], [-7.53, -4.18, 53.72], [2.21, -6.22, 53.01], [-6.71, -6.72, 51.99], [2.16, -6.19, 50.21], [-6.75, -6.7, 49.25], [-7.53, -4.17, 48.34], [-6.77, -6.69, 46.52], [-7.55, -4.16, 45.59], [2.2, -6.2, 44.66], [-7.56, -4.16, 42.84], [2.18, -6.19, 41.91], [-6.73, -6.71, 40.98], [2.16, -6.19, 39.16], [-6.75, -6.7, 38.23], [-7.53, -4.17, 37.3], [-6.77, -6.69, 35.48], [-7.54, -4.18, 34.53], [2.21, -6.19, 33.55], [-7.6, -4.17, 31.61], [2.27, -6.17, 30.76], [-6.55, -6.89, 30.03], [-10.76, -1.13, 53.72], [-1.02, -3.17, 53.01], [1.41, -3.67, 51.99], [-1.07, -3.14, 50.21], [1.38, -3.65, 49.25], [-10.76, -1.12, 48.34], [1.36, -3.65, 46.52], [-10.77, -1.11, 45.59], [-1.03, -3.15, 44.66], [0.56, -1.11, 42.84], [-1.05, -3.15, 41.91], [1.4, -3.66, 40.98], [-1.07, -3.14, 39.16], [1.38, -3.65, 38.23], [-10.76, -1.12, 37.3], [1.36, -3.65, 35.48], [-10.74, -1.14, 34.59], [-1.07, -3.08, 33.65], [-10.74, -1.08, 31.84], [-1.12, -2.91, 30.93], [1.23, -3.1, 29.61]], "largest_force_eV_per_A": 0.042}, "run_times": ["structure search with the learned potential PET-MAD and D3 (371 atoms): 1,025 s on 16 vCPUs (AMD EPYC).", "r²SCAN+rVV10 potentials and edges of a bulk crystal in our DFT code, 2 runs (3 to 8 atoms): 4 to 13 s each on 16 vCPUs (AMD EPYC).", "HSE06 band edges of a bulk crystal in our DFT code, 2 runs (3 to 8 atoms): 9 s each on 16 vCPUs (AMD EPYC, Intel Xeon).", "r²SCAN+rVV10 relaxation of a slab in our DFT code, 3 runs (147 to 371 atoms): 175 to 1,957 s each on 16 vCPUs (AMD EPYC).", "r²SCAN+rVV10 single point of a slab in our DFT code, 3 runs (147 to 371 atoms): 115 to 679 s each on 16 vCPUs (AMD EPYC)."]}